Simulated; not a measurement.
{"series": "Wet etching by F⁻, with 3 further water molecules: Si(OH)–OSi(OH)₃, with OH or OSi(OH)₃ on the centre", "what_changes": "the number of OSi(OH)₃ groups on the centre", "about": "These values are gathered from the members' own records, and the series may have further members that aren't given here. A pair of members is compared in the methods that have both. The methods disagree on it if two put it in opposite orders, each by more than any stated margin, and it's otherwise too close to tell if one is within that margin. Signs are counted likewise. A percentage is null where the mean size is within the margin. Agreement between methods doesn't show that they're right.", "quantities": [{"quantity": "the free-energy barrier at 25 °C, in kJ/mol, as the largest rise from the separate reactants, their complex or an intermediate", "methods_and_checks": ["Each cluster is a free molecule, whose name gives the bond that breaks after a dash, or as atoms 1 and 2 of its SMILES, and one step's rate isn't a film's etch rate. The functionals' values are def2-TZVPD single points by PySCF 2.15.1, in SMD water unless another continuum is named, on B3LYP-D4's structures, which a learned potential proposed, and with B3LYP-D4's vibrations. Any CCSD(T) is Psi4 1.11's DLPNO, with MP2's correction to the basis limit and ωB97M-V's solvation. The separate reactants are the cluster alone, and the etchant with its waters, each at 1 mol/L but for water, which is pure. Every method's barrier is along the path whose top is the lowest found by ωB97M-V, though it may start from a minimum beside that path, and every method's highest free energy is on that same path, which needn't be the lowest by the other methods. These calculations missed their check against measurements. ωB97M-V's barriers are 13 kJ/mol (17%) off on average for molecules in water, and order 49 of 53 clearly different pairs rightly, but its differences are about as far off as the measured ones are large. Against films' etch rates it's 27 kJ/mol (30%) off for Si, Ge and their compounds, and 44 (54%) too low for metals' oxides. It orders only 24 of 35 clear pairs of films rightly, and wrongly makes nitride faster than silica in dilute HF, and Ge slower than Si in H₂O₂."], "members": [{"member": "Si(OH)₃–OSi(OH)₃", "note": "Associative.", "ωB97M-V": 54.3, "PBE0-D3(BJ)": 62.9, "r²SCAN-D4": 57.6, "LC-ωPBE-D3(BJ)": 63.0, "CCSD(T)": 52.8, "ωB97M-V in C-PCM": 54.6}, {"member": "Si(OSi(OH)₃)(OH)₂–OSi(OH)₃", "note": "Associative.", "ωB97M-V": 52.7, "PBE0-D3(BJ)": 63.2, "r²SCAN-D4": 56.4, "LC-ωPBE-D3(BJ)": 62.9, "ωB97M-V in C-PCM": 51.4}], "agreement": {"margin": 4.0, "all methods": {"on_each_member's_sign": {"agree": 2, "disagree": 0}, "on_each_pair's_order": {"agree": 0, "disagree": 0, "too_close_to_tell": 1}}, "PBE0-D3(BJ) against ωB97M-V": {"on_each_member's_sign": {"agree": 2, "disagree": 0}, "on_each_pair's_order": {"agree": 0, "disagree": 0, "too_close_to_tell": 1}, "mean_difference": 9.55, "mean_absolute_difference_as_percent_of_the_mean_size": 17.9, "mean_absolute_difference_in_changes_between_members_as_percent_of_their_mean_size": null}, "r²SCAN-D4 against ωB97M-V": {"on_each_member's_sign": {"agree": 2, "disagree": 0}, "on_each_pair's_order": {"agree": 0, "disagree": 0, "too_close_to_tell": 1}, "mean_difference": 3.5, "mean_absolute_difference_as_percent_of_the_mean_size": 6.5, "mean_absolute_difference_in_changes_between_members_as_percent_of_their_mean_size": null}, "LC-ωPBE-D3(BJ) against ωB97M-V": {"on_each_member's_sign": {"agree": 2, "disagree": 0}, "on_each_pair's_order": {"agree": 0, "disagree": 0, "too_close_to_tell": 1}, "mean_difference": 9.45, "mean_absolute_difference_as_percent_of_the_mean_size": 17.7, "mean_absolute_difference_in_changes_between_members_as_percent_of_their_mean_size": null}, "ωB97M-V in C-PCM against ωB97M-V": {"on_each_member's_sign": {"agree": 2, "disagree": 0}, "on_each_pair's_order": {"agree": 0, "disagree": 0, "too_close_to_tell": 1}, "mean_difference": -0.5, "mean_absolute_difference_as_percent_of_the_mean_size": 1.5, "mean_absolute_difference_in_changes_between_members_as_percent_of_their_mean_size": null}}}, {"quantity": "the path's highest free energy above the separate reactants at 25 °C, in kJ/mol", "methods_and_checks": ["Each cluster is a free molecule, whose name gives the bond that breaks after a dash, or as atoms 1 and 2 of its SMILES, and one step's rate isn't a film's etch rate. The functionals' values are def2-TZVPD single points by PySCF 2.15.1, in SMD water unless another continuum is named, on B3LYP-D4's structures, which a learned potential proposed, and with B3LYP-D4's vibrations. Any CCSD(T) is Psi4 1.11's DLPNO, with MP2's correction to the basis limit and ωB97M-V's solvation. The separate reactants are the cluster alone, and the etchant with its waters, each at 1 mol/L but for water, which is pure. Every method's barrier is along the path whose top is the lowest found by ωB97M-V, though it may start from a minimum beside that path, and every method's highest free energy is on that same path, which needn't be the lowest by the other methods. These calculations missed their check against measurements. ωB97M-V's barriers are 13 kJ/mol (17%) off on average for molecules in water, and order 49 of 53 clearly different pairs rightly, but its differences are about as far off as the measured ones are large. Against films' etch rates it's 27 kJ/mol (30%) off for Si, Ge and their compounds, and 44 (54%) too low for metals' oxides. It orders only 24 of 35 clear pairs of films rightly, and wrongly makes nitride faster than silica in dilute HF, and Ge slower than Si in H₂O₂."], "members": [{"member": "Si(OH)₃–OSi(OH)₃", "ωB97M-V": 49.9, "PBE0-D3(BJ)": 49.4, "r²SCAN-D4": 39.9, "LC-ωPBE-D3(BJ)": 61.9, "CCSD(T)": 52.6, "ωB97M-V in C-PCM": 40.8}, {"member": "Si(OSi(OH)₃)(OH)₂–OSi(OH)₃", "ωB97M-V": 42.4, "PBE0-D3(BJ)": 43.3, "r²SCAN-D4": 31.7, "LC-ωPBE-D3(BJ)": 55.4, "ωB97M-V in C-PCM": 32.5}], "agreement": {"margin": 4.0, "all methods": {"on_each_member's_sign": {"agree": 2, "disagree": 0}, "on_each_pair's_order": {"agree": 1, "disagree": 0}}, "PBE0-D3(BJ) against ωB97M-V": {"on_each_member's_sign": {"agree": 2, "disagree": 0}, "on_each_pair's_order": {"agree": 1, "disagree": 0}, "mean_difference": 0.2, "mean_absolute_difference_as_percent_of_the_mean_size": 1.5, "mean_absolute_difference_in_changes_between_members_as_percent_of_their_mean_size": 18.7}, "r²SCAN-D4 against ωB97M-V": {"on_each_member's_sign": {"agree": 2, "disagree": 0}, "on_each_pair's_order": {"agree": 1, "disagree": 0}, "mean_difference": -10.3, "mean_absolute_difference_as_percent_of_the_mean_size": 22.4, "mean_absolute_difference_in_changes_between_members_as_percent_of_their_mean_size": 9.3}, "LC-ωPBE-D3(BJ) against ωB97M-V": {"on_each_member's_sign": {"agree": 2, "disagree": 0}, "on_each_pair's_order": {"agree": 1, "disagree": 0}, "mean_difference": 12.5, "mean_absolute_difference_as_percent_of_the_mean_size": 27.1, "mean_absolute_difference_in_changes_between_members_as_percent_of_their_mean_size": 13.3}, "ωB97M-V in C-PCM against ωB97M-V": {"on_each_member's_sign": {"agree": 2, "disagree": 0}, "on_each_pair's_order": {"agree": 1, "disagree": 0}, "mean_difference": -9.5, "mean_absolute_difference_as_percent_of_the_mean_size": 20.6, "mean_absolute_difference_in_changes_between_members_as_percent_of_their_mean_size": 10.7}}}]}